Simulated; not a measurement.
{"material": "amorphous Si₆₅La₃₅ oxide", "family": "silicate, aluminate and oxynitride glasses", "design": {"Al": 0, "Mg": 0, "Sr": 0, "La": 35, "Y": 0, "Sc": 0, "Ta": 0, "Ti": 0, "nitrogen": 0}, "nominal_atomic_percent": {"Si": 23.01, "La": 12.39, "O": 64.6}, "method": "One small cell of this glass, which a learned potential quenched from the melt. r²SCAN in the DFT code relaxed the atoms without spin, in a cell whose volume the potential had set, and HSE06 was run on the result. A gap lies between a cell's highest filled and lowest empty levels at Γ, so tail and defect states count. The formation energy is from the elements' crystals and O₂ and N₂ molecules, with no correction. The quench is many orders of magnitude faster than any real melt's, and the glass has no hydrogen or pores, so a deposited film may be denser or lighter. This composition may crystallise or unmix when it is really melted.", "check_against_measurements": "None of these values has been checked against measurements.", "atoms_in_the_cell": {"La": 10, "O": 51, "Si": 18}, "shows_crystalline_order": false, "formation_energy_ev_per_atom": -3.22, "r2scan_gap_ev": 4.273, "hse06_gap_ev": 5.606, "relaxation": {"converged": true, "steps": 7, "energy_change_ev": -0.16, "largest_force_left_ev_per_angstrom": 0.044}, "structure_from_the_learned_potential": {"cubic_cell_side_angstrom": 10.565, "positions_angstrom": {"La": [[7.198, 7.978, 5.588], [4.78, 1.403, 7.718], [5.103, 8.285, 9.248], [4.655, 9.84, 2.869], [2.548, 5.341, 7.111], [1.015, 1.867, 1.914], [2.509, 5.397, 3.253], [0.509, 0.993, 8.428], [10.077, 8.33, 9.765], [9.671, 8.881, 3.135]], "O": [[0.563, 6.809, 7.45], [9.58, 5.036, 2.972], [1.339, 1.004, 5.936], [7.453, 1.831, 4.723], [0.678, 7.851, 1.244], [6.504, 5.895, 5.217], [7.291, 0.385, 6.996], [0.224, 2.622, 10.047], [0.762, 0.019, 3.494], [9.021, 10.347, 8.95], [5.047, 1.003, 5.431], [9.163, 4.557, 5.606], [6.211, 10.485, 9.234], [8.5, 8.579, 0.916], [9.177, 7.068, 4.561], [7.392, 8.464, 8.067], [4.979, 8.398, 4.943], [0.822, 10.457, 0.043], [9.086, 4.478, 0.384], [7.227, 4.043, 2.129], [5.493, 3.407, 8.611], [5.518, 3.461, 4.606], [5.535, 1.322, 2.908], [3.851, 5.394, 5.167], [5.311, 4.794, 0.359], [9.363, 3.977, 8.267], [8.8, 10.123, 5.068], [9.467, 2.524, 2.182], [2.714, 6.339, 0.437], [1.931, 4.048, 1.35], [4.43, 9.479, 7.307], [1.879, 2.944, 4.137], [3.008, 0.461, 1.401], [9.276, 1.952, 6.514], [2.912, 0.635, 9.224], [0.869, 5.684, 4.764], [0.63, 8.948, 5.492], [0.969, 9.283, 8.031], [3.161, 4.236, 9.508], [0.732, 5.153, 9.717], [7.16, 8.623, 3.119], [2.979, 7.817, 2.574], [5.705, 8.7, 0.934], [3.106, 2.904, 6.643], [6.993, 6.5, 1.404], [2.963, 9.871, 4.907], [4.674, 6.028, 8.568], [2.893, 8.816, 0.004], [5.098, 5.359, 2.926], [2.718, 7.807, 6.483], [0.744, 3.41, 6.64]], "Si": [[2.277, 7.765, 1.145], [6.16, 5.153, 1.682], [1.125, 8.18, 6.876], [3.848, 8.908, 5.936], [10.071, 4.021, 9.756], [1.875, 2.573, 5.686], [2.112, 4.888, 0.003], [4.814, 4.614, 9.38], [7.079, 8.119, 1.569], [7.521, 10.082, 8.394], [8.237, 0.89, 5.74], [1.394, 10.282, 4.923], [5.842, 1.902, 4.364], [5.34, 5.041, 4.583], [2.459, 10.439, 0.003], [9.836, 5.589, 4.505], [9.67, 3.535, 6.723], [8.846, 3.97, 1.951]]}}, "structure_relaxed_by_dft": {"cubic_cell_side_angstrom": 10.565, "positions_angstrom": {"La": [[7.188, 7.97, 5.588], [4.836, 1.389, 7.673], [5.118, 8.344, 9.294], [4.644, 9.94, 2.915], [2.55, 5.29, 7.126], [1.042, 1.877, 1.917], [2.543, 5.444, 3.233], [0.526, 0.968, 8.426], [9.967, 8.288, 9.722], [9.67, 8.894, 3.101]], "O": [[0.546, 6.756, 7.406], [9.568, 5.014, 2.94], [1.299, 0.99, 5.91], [7.468, 1.851, 4.717], [0.606, 7.896, 1.177], [6.514, 5.864, 5.269], [7.319, 0.361, 6.971], [0.272, 2.642, 10.016], [0.848, 10.517, 3.465], [9.048, 10.372, 8.938], [5.098, 0.912, 5.364], [9.164, 4.58, 5.58], [6.243, 10.485, 9.22], [8.451, 8.575, 0.945], [9.164, 7.07, 4.516], [7.473, 8.46, 8.117], [4.957, 8.318, 4.929], [0.841, 10.512, 0.045], [9.074, 4.455, 0.352], [7.224, 4.026, 2.11], [5.443, 3.441, 8.606], [5.471, 3.43, 4.714], [5.568, 1.399, 2.865], [3.848, 5.389, 5.197], [5.297, 4.842, 0.377], [9.394, 4.01, 8.237], [8.857, 10.162, 5.047], [9.467, 2.504, 2.154], [2.65, 6.334, 0.525], [1.913, 4.045, 1.365], [4.501, 9.444, 7.296], [1.893, 2.918, 4.108], [3.05, 0.464, 1.364], [9.263, 1.982, 6.532], [2.93, 0.589, 9.177], [0.861, 5.715, 4.7], [0.644, 8.92, 5.525], [0.949, 9.209, 8.082], [3.131, 4.287, 9.513], [0.709, 5.184, 9.73], [7.156, 8.674, 3.17], [2.871, 7.87, 2.588], [5.678, 8.741, 0.999], [3.098, 2.854, 6.628], [6.965, 6.528, 1.475], [2.976, 9.862, 4.984], [4.673, 6.069, 8.607], [2.874, 8.804, 10.548], [5.115, 5.321, 2.977], [2.732, 7.772, 6.534], [0.751, 3.439, 6.578]], "Si": [[2.217, 7.803, 1.139], [6.152, 5.156, 1.71], [1.138, 8.139, 6.896], [3.867, 8.855, 5.951], [10.082, 4.021, 9.733], [1.867, 2.546, 5.653], [2.078, 4.896, 0.026], [4.797, 4.642, 9.396], [7.037, 8.15, 1.635], [7.554, 10.089, 8.384], [8.257, 0.908, 5.728], [1.401, 10.242, 4.928], [5.865, 1.902, 4.35], [5.344, 5.018, 4.639], [2.477, 10.44, 10.55], [9.83, 5.594, 4.455], [9.682, 3.559, 6.692], [8.839, 3.94, 1.924]]}}, "run_times": ["a learned potential's quench at 7 K/ps in LAMMPS, 4 melts to a run, 4 runs (401 to 404 atoms): 3,868 to 3,983 s each on 4 vCPUs (AMD EPYC).", "a learned potential's quench of 6 small cells in LAMMPS (79 atoms): 225 s on 4 vCPUs (AMD EPYC).", "r²SCAN relaxation, 6 runs (79 to 82 atoms): 27 to 61 s each on 16 vCPUs (AMD EPYC, Intel Xeon).", "r²SCAN single point, 6 runs (79 to 82 atoms): 8 to 36 s each on 16 vCPUs (AMD EPYC, Intel Xeon).", "HSE06 single point, 6 runs (79 to 82 atoms): 58 to 139 s each on 16 vCPUs (AMD EPYC, Intel Xeon)."]}